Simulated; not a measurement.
{"formula": "FrRbAs3", "space_group": "Fmmm", "property": "Bader charges", "method": {"name": "r²SCAN+rVV10, with Bader's analysis of the density", "program": "our DFT code", "known_error": "In our tests on over 100 crystals, our DFT code's and VASP's mean charges of an element differed by 0.01 e in the median, and by about 0.3 e at most, in perchlorates, where our DFT code's match a calculation with all the electrons."}, "notes": ["A Bader charge is not an oxidation state: in a salt it's usually smaller, and in an alloy it also counts how the atoms share the space.", "Our own script averages the atoms' charges, and gives any maximum of the density on a bond between two like atoms of a non-metal or metalloid to those atoms.", "The values leave out spin–orbit coupling.", "The remaining notes are on the crystal's structure and ground state.", "Nearly all the compounds of Fr from which the hull is built are copies of like elements' compounds, so a missing competing phase is likelier than usual."], "caution": "The crystal's structure or ground state is in some doubt; see the notes after the results.", "structure": {"cell": {"a": 8.967, "b": 10.33, "c": 16.293}, "sites": [["Fr", "8f", 0.25, 0.25, 0.25], ["Rb", "8h", 0, 0.2402, 0], ["As", "8i", 0, 0, 0.3545], ["As", "16n", 0.2316, 0, 0.4268]], "relaxed_in": "r²SCAN+rVV10", "starting_structure": "a guess, made by putting other elements into another crystal's structure, with its cell estimated from like compounds, by learned potentials and a fit to DFT's volumes"}, "values": {"mean_charges_e": {"Fr": 0.75, "Rb": 0.77, "As": -0.51}, "mean_basin_volumes_Å3": {"Fr": 46.8, "Rb": 29.3, "As": 36.7}}, "ground_state": {"method": "r²SCAN+rVV10", "program": "our DFT code", "energy_above_hull_meV_per_atom": 1, "magnetic_order": "none"}, "notes_on_the_results": {"notes": ["The remaining notes are on the crystal's structure and ground state.", "At its size, the gap in r²SCAN+rVV10 is typically 20 to 40% too narrow, by our tests, and can be under half the real one."]}, "run_times": {"this_property": ["Our DFT code, r²SCAN+rVV10 single point with Bader charges (10 atoms, 128 k-points): 77 s on 4 vCPUs (Intel Xeon)."]}}